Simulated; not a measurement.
{"formula": "LaAl2CmO6", "space_group": "Imm2", "property": "orbital make-up of the electronic states", "method": {"name": "r²SCAN, with Löwdin's projections of the states", "program": "our DFT code", "known_error": "In our tests on 61 crystals, our DFT code and VASP agreed within 0.05 eV on a centre and 1 point on a share nine times in ten, but another choice of orbitals often changes a share by 10 to 60% of itself, and typically moves a centre by 0.1 eV, or by 0.3 for an early metal's d and 0.7 for a metal's p."}, "notes": ["Our DFT code projects the states on free atoms' orbitals, made orthogonal by Löwdin's method, and our own script averages over energy, so counts and shares are approximate.", "A shell's centre is the mean energy of the middle 80% of its filled states, over all its element's atoms, and its marks are the means around their 10% and 90% points. Its count includes its share of the bonds, so a formally empty shell has one too.", "What a shell has below the lowest energy that is counted, as in the 2s bands of N, O and F, is left out, so its count can be short.", "Energies are from the valence-band top, and states are counted down to −12 eV. A shell may have gaps between its marks, so its centre is a mean and needn't be a level. Weight in a distant band can pull a mark far out, and the centre too.", "In reality the 5f states of Cm are much changed by spin–orbit coupling and by correlation, which are left out, so their figures are only a rough guide.", "The shares of the highest filled and the lowest empty state are means over any states that are degenerate with them. Those within 0.3 eV can differ, since a flatter band nearby can outweigh that state.", "The rest of the states lies in shells that aren't named, such as most elements' outer s, or in no orbital, as between the atoms. Most metals' empty p shells aren't projected on, so their neighbours' counts and shares take in part of that weight.", "The d shells of La and Cm are wide enough to take in part of the neighbours' states, so their weight in the filled states can be too high.", "The f shell of La is empty in the free atom, so its count is mixed in from other states, and its weight in the filled states depends much on the projection.", "r²SCAN puts the empty f levels of La too low, so their share of the lowest empty states can be too high.", "The remaining notes are on the crystal's structure and ground state.", "Nearly all the compounds of Cm from which the hull is built are copies of like elements' compounds, so a missing competing phase is likelier than usual.", "The gap in r²SCAN is typically 20 to 30% too narrow, by our tests.", "With spin–orbit coupling a gap in r²SCAN is usually too narrow, so it needn't be nearer the real one than the gap without.", "r²SCAN can choose the wrong magnetic order, or give one to a crystal that really has none."], "caution": "The crystal's structure or ground state is in some doubt; see the notes after the results.", "values": {"filled_shells": {"La 5d": {"electrons_per_atom": 1.2, "centre_eV": -3.34, "lower_mark_eV": -5.4, "upper_mark_eV": -1.5}, "La 4f": {"electrons_per_atom": 0.2, "centre_eV": -2.34, "lower_mark_eV": -4.9, "upper_mark_eV": -1.1}, "Al 3p": {"electrons_per_atom": 0.6, "centre_eV": -4.61, "lower_mark_eV": -6.2, "upper_mark_eV": -2.6}, "Cm 6d": {"electrons_per_atom": 1.1, "centre_eV": -3.33, "lower_mark_eV": -5.6, "upper_mark_eV": -1.2}, "Cm 5f": {"electrons_per_atom": 7.1, "centre_eV": -1.32, "lower_mark_eV": -2.5, "upper_mark_eV": -0.7}, "O 2p": {"electrons_per_atom": 5.0, "centre_eV": -2.91, "lower_mark_eV": -5.5, "upper_mark_eV": -1.1}}, "shares_within_0.3_eV_of_the_valence_band_top_percent": {"Cm 5f": 48, "O 2p": 47, "Cm 6d": 3, "the rest": 1}, "shares_within_0.3_eV_of_the_conduction_band_bottom_percent": {"Cm 5f": 93, "La 5d": 2, "La 4f": 2, "O 2p": 1, "Cm 6d": 1, "the rest": 1}, "shares_of_the_highest_filled_state_percent": {"O 2p": 54, "Cm 5f": 42, "Cm 6d": 3, "La 5d": 1, "the rest": 1}, "shares_of_the_lowest_empty_state_percent": {"Cm 6d": 45, "La 5d": 39, "O 2p": 4, "La 4f": 3, "the rest": 8}, "other_spins_edge_below_the_valence_band_top_eV": 0.7, "other_spins_edge_above_the_conduction_band_bottom_eV": 0.09, "top_and_bottom_have_opposite_spins": false}, "structure": {"cell": {"a": 5.328, "b": 7.532, "c": 5.359}, "sites": [["La", "2a", 0, 0, 0], ["Al", "4d", 0, 0.2499, 0.4991], ["Cm", "2b", 0, 0.5, 0.9923], ["O", "2a", 0, 0, 0.549], ["O", "2b", 0, 0.5, 0.4383], ["O", "8e", 0.2459, 0.2793, 0.754]], "relaxed_in": "r²SCAN", "starting_structure": "a guess, made by putting other elements into another crystal's structure, with its cell estimated from like compounds, by learned potentials and a fit to DFT's volumes"}, "ground_state": {"method": "r²SCAN", "program": "our DFT code", "energy_above_hull_meV_per_atom": 5, "magnetic_order": "ferromagnetic", "kind_of_order_is_decided_in_this_method": false}, "notes_on_the_results": {"notes": ["The remaining notes are on the crystal's structure and ground state.", "The magnetic order is undecided, since the lowest states are too close to rank with confidence.", "The gap depends on the order: in r²SCAN and on the same k-points, another state, with opposed spins and no net moment, has a gap that is 0.46 eV wider."]}, "run_times": {"this_property": ["Our DFT code, r²SCAN single point with density of states (10 atoms, 6×6×6 k-mesh, 13×13×13 k-mesh for the density of states, spin-polarised): 45 s on 16 vCPUs (Intel Xeon)."]}}